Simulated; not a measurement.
{"formula": "Fr2TlCuF6", "space_group": "Fm-3m", "property": "relaxed structure and formation energy", "method": {"name": "r²SCAN", "program": "our DFT code", "known_error": "On oxides and halides in our tests, it missed measured formation enthalpies by 0.07 eV per atom and volumes by 1% on average."}, "notes": ["A learned potential took the relaxation's first steps, and DFT finished it. No distortion of lower symmetry was looked for, except any that an order of spins or orbitals brings, so the crystal may be unstable against one.", "The values with spin–orbit coupling rest on a further run, with no atom moved and the spins started along c. All the others leave it out. In our tests on six compounds, our DFT code and VASP differed by 0.01 eV per atom on average in the coupling's effect on the formation energy.", "The hull is built from a list of measured and predicted phases of these elements, in the same method. Most of those were relaxed by a learned potential and then loosely by DFT, which in a few left the potential's cell as it was.", "Our list of phases has no other structure of this formula, so none was compared.", "Nearly all the compounds of Fr from which the hull is built are copies of like elements' compounds, so a missing competing phase is likelier than usual.", "Francium has no stable isotope, so this crystal is radioactive.", "Its gap is called direct or indirect in the zone of the magnetic cell, which is twice as large as the crystal's primitive cell and folds its bands.", "r²SCAN can choose the wrong magnetic order, or give one to a crystal that really has none."], "caution": "Some of these results are doubtful; see the notes after them.", "structure": {"cell": {"a": 9.133}, "sites": [["Fr", "8c", 0.25, 0.25, 0.25], ["Tl", "4a", 0, 0, 0], ["Cu", "4b", 0.5, 0.5, 0.5], ["F", "24e", 0.2898, 0, 0]], "relaxed_in": "r²SCAN", "before_relaxation": {"source": "a guess, made by putting other elements into another crystal's structure, with its cell estimated from like compounds, by learned potentials and a fit to DFT's volumes", "space_group": "Fm-3m", "cell": {"a": 8.946}, "sites": [["Fr", "8c", 0.25, 0.25, 0.25], ["Tl", "4a", 0, 0, 0], ["Cu", "4b", 0.5, 0.5, 0.5], ["F", "24e", 0.2637, 0, 0]]}}, "values": {"formation_energy_eV_per_atom": -2.337, "energy_above_hull_meV_per_atom": 27, "band_gap_eV": 1.02, "gap_is_direct": true, "least_direct_gap_eV": 1.02, "density_g_per_cm3": 7.22, "volume_Å3_per_atom": 19.05, "magnetic_order": "antiferromagnetic", "kind_of_order_is_decided_in_this_method": true, "net_moment_μB_per_formula_unit": 0.0, "formation_energy_with_spin_orbit_eV_per_atom": -2.319, "band_gap_with_spin_orbit_eV": 0.99, "dimensions_of_bonding": 3, "is_polar": false, "nearest_neighbours_Å": {"Cu–F": 1.92, "Tl–F": 2.65, "Fr–F": 3.25}, "neighbours": {"Fr": "12 F at 3.25 Å [distorted FrF₁₂ cuboctahedron]", "Tl": "6 F at 2.65 Å [TlF₆ octahedron]", "Cu": "6 F at 1.92 Å [CuF₆ octahedron]", "F": "1 Cu at 1.92 Å, 1 Tl at 2.65 Å (Cu–F–Tl 180°) and 4 Fr at 3.25 Å"}, "shortest_distances_of_other_pairs_Å": {"Fr–Tl": 3.95, "Fr–Cu": 3.95}, "lowest_mixture_of_other_formulas": [{"formula": "Fr7Cu6F19", "space_group": "P2_1/c", "share_of_atoms": 0.492, "formation_energy_eV_per_atom": -2.35, "structure_is_by_analogy": true}, {"formula": "FrTlF3", "space_group": "Fm-3m", "share_of_atoms": 0.423, "formation_energy_eV_per_atom": -2.421, "structure_is_by_analogy": true}, {"formula": "FrTlF4", "space_group": "Pbcm", "share_of_atoms": 0.046, "formation_energy_eV_per_atom": -2.379, "structure_is_by_analogy": true}, {"formula": "TlCuF3", "space_group": "I4/mcm", "share_of_atoms": 0.038, "formation_energy_eV_per_atom": -1.91, "structure_is_from": "our own calculations"}], "energy_above_that_mixture_meV_per_atom": 27}, "notes_on_the_results": {"notes": ["Through its 6 F, Tl shares corners with 6 Cu. Through its 6 F, Cu shares corners with 6 Tl. That count leaves out Fr.", "The formation energy is relative to bcc Fr (a calculated form, as the solid has never been made), hcp Tl, fcc Cu and F₂ molecules.", "Without a U, the gap in r²SCAN of a compound with moments on an open d shell can be several times too narrow."]}, "run_times": {"relaxation_and_ground_state": ["The learned potential PET-MAD, first guess at the structure, which DFT may not use (10 atoms): 9 s on 4 vCPUs (Intel Xeon).", "Our DFT code, r²SCAN single point, 7 runs: from 9 s (10 atoms, 4×4×4 k-mesh, light settings) to 63 s (20 atoms, 32 k-points, spin-polarised, light settings) on 4 vCPUs (Intel Xeon), summing to 4.2 min.", "Our DFT code, r²SCAN single point (20 atoms, 108 k-points, spin-polarised): 9 s on 16 vCPUs (AMD EPYC).", "Our DFT code, r²SCAN relaxation, 2 runs (spin-polarised): 30 s (10 atoms, 6×6×6 k-mesh, 8 steps) and 62 s (20 atoms, 36 k-points, 4 steps) on 16 vCPUs.", "Our DFT code, r²SCAN single point with band energies, 2 runs (20 atoms, 108 k-points, spin-polarised): 11 s (bands at 20 k-points) and 14 s (bands at 41 k-points) on 16 vCPUs (AMD EPYC).", "Our DFT code, r²SCAN single point with band energies (20 atoms, 25 k-points, bands at 9 k-points, spin-polarised): 58 s on 4 vCPUs (Intel Xeon).", "Our DFT code, r²SCAN+SOC single point with band energies (20 atoms, 25 k-points, bands at 9 k-points): 64 s on 16 vCPUs (AMD EPYC).", "Together these used 72 vCPU-minutes."]}}